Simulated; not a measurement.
{"material": "Pmn2₁ Cu₂MgSiS₄(010) on R-3m RbHoSe₂(0001)", "family": "junctions of semiconductors and insulators", "design": {"substrate": "RbHoSe2", "film": "Cu2MgSiS4", "fit": 1}, "method": "One abrupt interface between two stoichiometric slabs in vacuum, at 0 K, with the film strained to the substrate. Indices are on the axes of each space group's standard setting. Each crystal was relaxed beforehand in r²SCAN+rVV10 in VASP. The learned potential PET-MAD ranked its faces and endings, and with D3 chose the arrangement, and but for magnetic metals and some other magnets set the film's thinning and inner displacements and each slab's far face, which DFT holds as they are. r²SCAN+rVV10 in our DFT code (PAW, 480 eV, dipole correction) relaxed up to 6 Å on each side of the interface, and the same atoms of each slab alone, for up to three pairs of endings. The values are those of the pair with the highest work of separation less the cost of its two cuts, which is the potential's less what the bare slabs gain in DFT. Band edges are those of the unstrained bulk crystals in HSE06, plus any spin–orbit shift from r²SCAN in VASP, lined up by the atoms' potentials in each slab's middle, and followed to the interface along any field there.", "check_against_measurements": {"summary": "The valence offsets were compared with published measurements on 103 pairs, whatever face was measured, and the conduction offsets on 40, many of them derived from measured gaps. They were 0.91 and 0.93 eV off (root mean square). Half of the valence offsets were within 0.38 eV, but 19 missed by over 1 eV, and the worst by 3.9 eV. Sorted afterwards, those with a face that is said to be made neutral by a partly filled plane, or with a warning of a field, did no better than predicting no change, and those with a gap of over 6 eV were about 1.2 eV off. The work and the dipole are unchecked. About a fifth of the library was added after this comparison: most of its magnets, ordered alloys and semimetals, every crystal of over 24 atoms, and those with Pr, Nd or a noble gas.", "properties": {"valence offset": {"bar": "missed, with a mean error in a change of 0.92 eV, against a bar of 0.35 and 1.76 for predicting no change", "least_change_taken_as_resolved": "0.95 eV"}, "conduction offset": {"bar": "missed, with a mean error in a change of 0.70 eV, against a bar of 0.35 and 1.42 for predicting no change", "least_change_taken_as_resolved": "0.95 eV"}}}, "known_limit": "Where our DFT code holds a lanthanide's 4f shell in the core, it uses pslibrary's PAW files with an added f projector. That projector was set by agreement with VASP, so a repeat in VASP isn't wholly independent.", "warnings": ["The 4f electrons of Ho are held in the core, as for a trivalent atom, by pslibrary's PAW files with an added f projector that was set by agreement with VASP.", "Nothing tests how far the two crystals would react in time, or whether this interface could be grown. Other faces, endings or oxygen contents can give very different values."], "caution": "Some of these results are doubtful; see the notes after them.", "substrate": {"formula": "RbHoSe2", "space_group": "R-3m", "lattice_lengths_A": [4.176, 4.176, 23.696], "face": "(0001)", "cells_in_the_ending": 2, "outer_planes_before_relaxing": "Rb, Se₂ at 2.4 Å", "on_the_relaxed_bare_face": "each element's outermost atom lies at a depth of 0.0 Å for Rb, 2.1 Å for Se and 3.6 Å for Ho", "hse06_gap_eV": 2.56, "r2scan_rvv10_gap_without_spin_orbit_coupling_eV": 2.26, "spin_orbit_coupling_included": true, "bare_ionisation_energy_eV": 1.82, "bare_electron_affinity_eV": -0.75}, "film": {"formula": "Cu2MgSiS4", "space_group": "Pmn2_1", "lattice_lengths_A": [7.507, 6.385, 6.154], "face": "(010)", "cells_in_the_ending": 1, "outer_planes_before_relaxing": "Cu₂S₂, MgSiS at 1.0 Å, S at 1.3 Å", "on_the_relaxed_bare_face": "each element's outermost atom lies at a depth of 0.0 Å for S, 0.7 Å for Cu, 1.1 Å for Si and 1.3 Å for Mg", "note": "The lattice lengths are the unstrained crystal's, and the bare levels the strained film's.", "hse06_gap_eV": 3.11, "r2scan_rvv10_gap_without_spin_orbit_coupling_eV": 2.24, "spin_orbit_coupling_included": true, "bare_ionisation_energy_eV": 5.99, "bare_electron_affinity_eV": 2.88}, "fit": "2 cells of Cu₂MgSiS₄(010) on 6 of RbHoSe₂(0001), with [100] along [1-100], in 90.6 Å² and 168 atoms; the film is strained by +1.8% and −3.6% in the plane and +1.4% along its normal", "values": {"valence_offset_eV": -2.91, "conduction_offset_eV": -2.36, "work_of_separation_J_per_m2": 0.2, "shortest_distance_across_A": 3.37, "interface_dipole_eV": 1.27, "alignment": "staggered (type II), with the lower conduction edge in Cu₂MgSiS₄ and the higher valence edge in RbHoSe₂"}, "standard_errors": {}, "definitions": {"valence_offset_eV": "The film's valence edge less the substrate's.", "conduction_offset_eV": "The film's conduction edge less the substrate's.", "work_of_separation_J_per_m2": "The energy to part the interface into two relaxed slabs, with the film still strained.", "shortest_distance_across_A": "The shortest distance between an atom of the substrate and one of the film.", "interface_dipole_eV": "How far joining raises the film's levels against the substrate's, from where a common vacuum level puts them."}, "search": ["the learned potential PET-MAD, with D3's dispersion, relaxed 32 placings, and has a work of separation of 0.48 J/m² for this one", "RbHoSe₂(0001) is made neutral by a partly filled outer plane, and ends, before relaxing and in 2 cells of its face, in Rb, Se₂ at 2.4 Å", "Cu₂MgSiS₄ ends, before relaxing and in one cell of its face, in Cu₂S₂, MgSiS at 1.0 Å, S at 1.3 Å", "the potential has no spin, and was given Y in place of Ho"], "other_endings": [], "bonding": "shortest distance across 3.37 Å (S–Rb, the film's atom first); contacts within 1.17 times their covalent radii and 0.7 Å of both atoms' shortest: S–Rb 5.5 per nm² at 3.37–3.64 Å, Cu–Rb 3.3 per nm² at 3.85–4.08 Å", "structure": {"cell_A": [[-6.264, -3.617, 0.0], [6.264, -10.85, 0.0], [0.0, 0.0, 57.6]], "symbols": "Rb Se Se Ho Ho Se Se Rb Rb Se Se Ho Ho Se Se Rb Rb Se Se Ho Ho Se Se Rb Rb Se Se Ho Ho Se Se Rb Rb Se Se Ho Ho Se Se Rb Rb Se Se Ho Ho Se Se Rb Rb Se Se Ho Ho Se Se Rb Rb Se Se Ho Ho Se Se Rb Rb Se Se Ho Ho Se Se Rb S S Cu Cu S Si Mg S S Mg Si S Cu Cu S S S S Cu Cu S Si Mg S S Mg Si S Cu Cu S S S S Cu Cu S Si Mg S S Mg Si S Cu Cu S S S S Cu Cu S Si Mg S S Mg Si S Cu Cu S S S S Cu Cu S Si Mg S S Mg Si S Cu Cu S S S S Cu Cu S Si Mg S S Mg Si S Cu Cu S S", "substrate_atoms": 72, "positions_from_the_learned_potential_A": [[-0.02, -7.25, 7.11], [-2.1, -8.45, 9.23], [2.1, -8.43, 9.23], [2.1, -6.02, 10.8], [-0.02, -9.66, 10.8], [-0.0, -7.23, 12.38], [4.18, -7.23, 12.38], [2.09, -8.44, 14.78], [-2.09, -8.44, 14.78], [0.0, -9.64, 17.17], [2.09, -6.03, 17.17], [-2.09, -10.85, 18.72], [0.0, -7.23, 18.72], [2.09, -8.44, 20.28], [-2.09, -8.44, 20.28], [2.09, -6.03, 22.67], [0.0, -9.64, 22.67], [-0.01, -7.24, 24.99], [-2.09, -10.84, 24.99], [-2.1, -8.45, 26.64], [2.1, -8.43, 26.61], [2.09, -6.02, 28.14], [-2.09, -6.03, 28.15], [0.0, -7.27, 30.41], [-2.11, -3.63, 7.11], [-4.19, -4.83, 9.23], [0.01, -4.82, 9.23], [0.01, -2.41, 10.8], [-2.11, -6.04, 10.8], [-2.09, -3.62, 12.38], [2.09, -3.62, 12.38], [0.0, -4.82, 14.78], [-4.18, -4.82, 14.78], [-2.09, -6.03, 17.17], [0.0, -2.41, 17.17], [2.09, -3.62, 18.72], [-2.09, -3.62, 18.72], [-0.0, -4.82, 20.28], [-4.18, -4.82, 20.28], [0.0, -2.41, 22.67], [-2.09, -6.03, 22.67], [-2.09, -3.62, 24.97], [-4.16, -7.23, 24.98], [-4.18, -4.84, 26.6], [0.02, -4.82, 26.6], [0.02, -2.39, 28.1], [2.08, -13.25, 28.09], [-2.08, -3.54, 30.25], [2.07, -10.86, 7.11], [-0.01, -12.06, 9.23], [-2.08, -1.2, 9.23], [4.19, -9.64, 10.8], [-4.2, -2.42, 10.8], [2.09, -10.85, 12.38], [-0.0, -0.0, 12.38], [4.18, -12.06, 14.78], [0.0, -12.06, 14.78], [2.09, -13.26, 17.17], [4.18, -9.64, 17.17], [6.26, -10.85, 18.72], [2.09, -10.85, 18.72], [-2.09, -1.21, 20.28], [-0.0, -12.06, 20.28], [4.18, -9.64, 22.67], [2.09, -13.26, 22.67], [2.07, -10.84, 24.98], [0.01, -14.45, 24.97], [-0.02, -12.06, 26.61], [4.19, -12.04, 26.57], [4.18, -9.64, 28.14], [0.0, -9.65, 28.15], [2.12, -10.9, 30.38], [-1.8, -7.75, 50.49], [1.53, -5.84, 50.49], [-0.67, -9.5, 49.76], [2.47, -7.68, 49.75], [-1.58, -11.53, 49.56], [-3.62, -7.99, 49.44], [-0.46, -6.23, 49.15], [1.42, -9.5, 48.99], [-3.31, -8.54, 47.37], [-2.07, -10.68, 47.28], [1.07, -8.89, 46.97], [0.0, -7.04, 46.9], [0.99, -12.47, 46.09], [4.21, -10.61, 46.09], [-0.02, -10.42, 45.96], [2.94, -8.71, 45.97], [-1.78, -7.81, 43.94], [1.56, -5.88, 43.94], [-0.49, -9.71, 43.84], [2.58, -7.92, 43.84], [-1.57, -11.55, 42.97], [-3.63, -7.98, 42.89], [-0.51, -6.16, 42.69], [1.41, -9.45, 42.59], [-3.29, -8.55, 40.86], [-2.08, -10.68, 40.76], [1.06, -8.88, 40.56], [-0.0, -7.03, 40.48], [1.01, -12.43, 39.61], [4.21, -10.61, 39.61], [-0.01, -10.4, 39.51], [2.92, -8.72, 39.51], [-1.75, -7.8, 37.48], [1.54, -5.89, 37.48], [-0.49, -9.69, 37.37], [2.56, -7.93, 37.38], [-1.57, -11.54, 36.53], [-3.62, -7.98, 36.49], [-0.53, -6.11, 36.22], [1.39, -9.42, 36.08], [-3.28, -8.59, 34.45], [-2.05, -10.75, 34.31], [1.06, -8.88, 34.05], [-0.02, -6.99, 33.91], [0.89, -12.18, 33.68], [4.02, -10.38, 33.67], [-0.06, -10.32, 32.95], [2.87, -8.65, 32.92], [1.33, -13.18, 50.49], [4.66, -11.26, 50.49], [-3.8, -4.07, 49.76], [-0.66, -2.26, 49.75], [-4.71, -6.11, 49.56], [-0.49, -13.41, 49.44], [2.67, -11.66, 49.15], [-1.71, -4.07, 48.99], [-0.18, -13.96, 47.37], [-5.2, -5.25, 47.28], [-2.06, -3.47, 46.97], [3.13, -12.46, 46.9], [-2.14, -7.05, 46.09], [1.08, -5.18, 46.09], [-3.15, -5.0, 45.96], [-0.19, -3.29, 45.97], [1.35, -13.24, 43.94], [4.69, -11.31, 43.94], [-3.63, -4.28, 43.84], [-0.55, -2.49, 43.84], [-4.7, -6.12, 42.97], [-0.5, -13.41, 42.89], [2.63, -11.59, 42.69], [-1.72, -4.03, 42.59], [-0.16, -13.97, 40.86], [-5.21, -5.26, 40.76], [-2.07, -3.46, 40.56], [3.13, -12.45, 40.48], [-2.12, -7.01, 39.61], [1.08, -5.19, 39.61], [-3.14, -4.97, 39.51], [-0.22, -3.3, 39.51], [1.37, -13.21, 37.47], [4.67, -11.31, 37.47], [-3.65, -4.27, 37.38], [-0.56, -2.49, 37.39], [-4.69, -6.14, 36.55], [-0.5, -13.39, 36.49], [2.61, -11.56, 36.18], [-1.77, -3.97, 36.12], [-0.16, -13.98, 34.44], [-5.19, -5.29, 34.36], [-2.07, -3.45, 34.07], [3.11, -12.42, 33.85], [-2.22, -6.8, 33.7], [0.9, -4.97, 33.7], [-3.18, -4.94, 33.01], [-0.24, -3.22, 33.0]], "relaxed_positions_A": [[-0.02, -7.25, 7.11], [-2.1, -8.45, 9.23], [2.1, -8.43, 9.23], [2.1, -6.02, 10.8], [-0.02, -9.66, 10.8], [0.0, -7.23, 12.38], [4.18, -7.23, 12.38], [2.09, -8.44, 14.78], [-2.09, -8.44, 14.78], [0.0, -9.64, 17.17], [2.09, -6.03, 17.17], [-2.09, -10.85, 18.72], [0.0, -7.23, 18.72], [2.09, -8.44, 20.28], [-2.09, -8.44, 20.28], [2.09, -6.03, 22.67], [0.0, -9.64, 22.67], [-0.0, -7.24, 25.07], [-2.09, -10.84, 25.06], [-2.1, -8.45, 26.63], [2.11, -8.43, 26.63], [2.1, -6.02, 28.18], [-2.09, -6.04, 28.16], [0.0, -7.26, 30.3], [-2.11, -3.63, 7.11], [-4.19, -4.83, 9.23], [0.01, -4.82, 9.23], [0.01, -2.41, 10.8], [-2.11, -6.04, 10.8], [-2.09, -3.62, 12.38], [2.09, -3.62, 12.38], [0.0, -4.82, 14.78], [-4.18, -4.82, 14.78], [-2.09, -6.03, 17.17], [0.0, -2.41, 17.17], [2.09, -3.62, 18.72], [-2.09, -3.62, 18.72], [0.0, -4.82, 20.28], [-4.18, -4.82, 20.28], [0.0, -2.41, 22.67], [-2.09, -6.03, 22.67], [-2.08, -3.62, 25.06], [-4.16, -7.24, 25.06], [-4.18, -4.83, 26.6], [0.03, -4.81, 26.62], [0.03, -2.39, 28.13], [2.07, -13.26, 28.12], [-2.08, -3.57, 30.17], [2.07, -10.86, 7.11], [-0.01, -12.06, 9.23], [-2.08, -1.2, 9.23], [4.19, -9.64, 10.8], [-4.2, -2.42, 10.8], [2.09, -10.85, 12.38], [0.0, 0.0, 12.38], [4.18, -12.06, 14.78], [0.0, -12.06, 14.78], [2.09, -13.26, 17.17], [4.18, -9.64, 17.17], [6.26, -10.85, 18.72], [2.09, -10.85, 18.72], [-2.09, -1.21, 20.28], [0.0, -12.06, 20.28], [4.18, -9.64, 22.67], [2.09, -13.26, 22.67], [2.08, -10.84, 25.06], [0.01, -14.46, 25.04], [-0.02, -12.06, 26.61], [4.2, -12.04, 26.6], [4.2, -9.64, 28.16], [-0.01, -9.65, 28.16], [2.11, -10.87, 30.25], [-1.82, -7.74, 50.51], [1.51, -5.82, 50.51], [-0.69, -9.48, 49.78], [2.45, -7.67, 49.78], [-1.59, -11.52, 49.59], [-3.64, -7.97, 49.46], [-0.48, -6.22, 49.18], [1.4, -9.48, 49.02], [-3.32, -8.52, 47.39], [-2.09, -10.66, 47.31], [1.05, -8.87, 46.99], [-0.01, -7.02, 46.92], [0.97, -12.46, 46.12], [4.2, -10.59, 46.12], [-0.03, -10.41, 45.99], [2.93, -8.7, 45.99], [-1.8, -7.8, 43.97], [1.55, -5.86, 43.97], [-0.51, -9.69, 43.86], [2.56, -7.9, 43.87], [-1.58, -11.53, 42.99], [-3.65, -7.96, 42.92], [-0.52, -6.14, 42.72], [1.39, -9.44, 42.61], [-3.3, -8.53, 40.88], [-2.09, -10.67, 40.79], [1.05, -8.87, 40.58], [-0.02, -7.01, 40.51], [1.0, -12.42, 39.64], [4.19, -10.6, 39.64], [-0.03, -10.38, 39.53], [2.9, -8.7, 39.53], [-1.77, -7.78, 37.51], [1.53, -5.88, 37.51], [-0.52, -9.69, 37.39], [2.55, -7.92, 37.39], [-1.58, -11.53, 36.54], [-3.64, -7.97, 36.5], [-0.53, -6.12, 36.2], [1.38, -9.43, 36.12], [-3.29, -8.59, 34.46], [-2.06, -10.74, 34.29], [1.07, -8.9, 34.06], [-0.02, -7.01, 33.93], [0.9, -12.21, 33.66], [4.02, -10.41, 33.65], [-0.06, -10.34, 32.97], [2.87, -8.65, 32.96], [1.32, -13.16, 50.51], [4.64, -11.24, 50.51], [-3.82, -4.06, 49.78], [-0.68, -2.24, 49.78], [-4.73, -6.09, 49.59], [-0.51, -13.4, 49.46], [2.65, -11.64, 49.18], [-1.73, -4.05, 49.02], [-0.19, -13.95, 47.39], [-5.22, -5.24, 47.31], [-2.08, -3.45, 46.99], [3.12, -12.45, 46.92], [-2.16, -7.03, 46.12], [1.06, -5.17, 46.12], [-3.17, -4.98, 45.99], [-0.21, -3.27, 45.99], [1.33, -13.22, 43.97], [4.68, -11.29, 43.97], [-3.64, -4.27, 43.86], [-0.57, -2.48, 43.87], [-4.71, -6.11, 42.99], [-0.52, -13.39, 42.92], [2.61, -11.57, 42.72], [-1.74, -4.01, 42.61], [-0.17, -13.96, 40.88], [-5.22, -5.24, 40.79], [-2.08, -3.44, 40.58], [3.11, -12.43, 40.51], [-2.14, -6.99, 39.64], [1.06, -5.17, 39.64], [-3.16, -4.96, 39.53], [-0.23, -3.28, 39.53], [1.36, -13.2, 37.5], [4.66, -11.3, 37.5], [-3.67, -4.26, 37.39], [-0.57, -2.48, 37.4], [-4.71, -6.12, 36.55], [-0.51, -13.39, 36.49], [2.61, -11.57, 36.17], [-1.77, -3.98, 36.15], [-0.17, -13.99, 34.46], [-5.2, -5.29, 34.33], [-2.06, -3.47, 34.08], [3.11, -12.43, 33.88], [-2.22, -6.8, 33.68], [0.9, -5.0, 33.67], [-3.19, -4.94, 33.04], [-0.24, -3.23, 33.02]], "largest_force_eV_per_A": 0.021}, "notes_on_the_results": {"warnings": ["RbHoSe₂'s bare levels, and so the dipole, are those of its partly filled plane, and may be far from a real surface's. So may the line-up, where the crystals hardly bond."]}, "run_times": ["structure search with the learned potential PET-MAD and D3 (168 atoms): 197 s on 16 vCPUs (AMD EPYC).", "r²SCAN+rVV10 potentials and edges of a bulk crystal in our DFT code, 2 runs (4 to 16 atoms): 6 to 19 s each on 16 vCPUs (AMD EPYC, Intel Xeon).", "HSE06 band edges of a bulk crystal in our DFT code (4 atoms): 20 s on 16 vCPUs (AMD EPYC).", "HSE06 band edges of a bulk crystal in our DFT code (16 atoms): 22 s on 16 vCPUs (Intel Xeon).", "r²SCAN+rVV10 relaxation of a slab in our DFT code, 3 runs (72 to 168 atoms): 62 to 2,256 s each on 16 vCPUs (AMD EPYC, Intel Xeon).", "r²SCAN+rVV10 single point of a slab in our DFT code, 3 runs (72 to 168 atoms): 59 to 1,068 s each on 16 vCPUs (AMD EPYC, Intel Xeon)."]}